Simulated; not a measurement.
{"property": "nucleation of a metal on a surface: a small cluster, flat against heaped", "metal": "Sb", "atoms": 4, "substrate": "monolayer MoSe₂", "series": ["Sb clusters on monolayer MoSe₂, by the number of atoms", "Clusters of 4 atoms on monolayer MoSe₂, by the metal", "Clusters of 4 Sb atoms, by the substrate"], "slab": "It's one free-standing layer. Its cell has 48 atoms.", "method": "Plane-wave PAW DFT, with a dipole correction, a 2×2 k-mesh and 0.03 eV of Gaussian smearing, from which the energies are extrapolated to none. r²SCAN+rVV10 (cutoff 450 eV) chose the structures. PBEsol (420 eV) and rev-vdW-DF2 (420 eV) relaxed those again wherever they give a value, with no wider search. Each of these has its own lattice constant. HSE06+D3(BJ) (420 eV) gives single points on r²SCAN+rVV10's structures. In the DFT code each final energy had a search for lower electronic states with collinear spins, which doesn't try every magnetic order. There is no spin–orbit, zero-point or thermal term, and no vibrations were calculated. The free atom is in each method's lowest state, which needn't be the real atom's.", "search": "The learned potentials PET-MAD-S v1.6.0 and PET-OMat-S v1.0.0 (with D3) and a third one relaxed 450 random, grown and altered starts, and any that split or came within 4.3 Å of its periodic image was dropped. r²SCAN+rVV10 at 450 eV on a 1×1 k-mesh shifted off Γ began to relax 14 of their low structures, and went on with 8, of which 4 had the full settings. A potential also chose some of the relaxations' steps, but every structure here ends on DFT's own forces (at most 0.06 eV/Å, or 0.08 in the other relaxed methods). In PBEsol the lone adatom is a lower one, at another site or spin than the one that is printed, from a separate search for its diffusion in the same cell. The clusters had no such search, so that is left out of the agreement on the binding's sign.", "definitions": "A cluster is heaped if an atom sits on top of others, or stands over 1.2 Å above one and clearly further from the slab, so an upright one counts. Any other is called flat, and can be tilted, puckered or even three-dimensional. Either may be a saddle. One under which a bond of the slab has parted counts apart, as reacted. Reactions, alloying and defects weren't searched for. But for their difference, the energies are of the lower of flat and heaped, and a positive binding is a gain.", "known_errors": "This method missed our own marks against measurements. In r²SCAN+rVV10, dimers' binding on metals had a median error of 47% (0.09 eV; always guessing the measured median gives 34%), too strong in 6 of 14, with the right sign in 10 of 11 changes over 0.1 eV. Lone atoms' binding, nearly all on metals, had a median error of 26% (0.53 eV; always guessing the measured median gives 15%), too strong in 21 of 26, with the right sign in 48 of 62 changes over 0.1 eV. Whether the flat cluster of six is the lower gave the observed wetting in 50 of 59 pairs, and wrongly said 'wets' in 9 and 'does not wet' in 0, while guessing that metals alone are wetted gets 50. No nitride, silica or passivated face was among these. A search of twice the effort from another seed, on 25 random pairs of this sort, ended over 0.1 eV lower for 8 of 129 structures and as much higher for 1 (by at most 1.2 eV, or 11% of that one's binding against free atoms). It found 6 forms that the first hadn't, and missed 3. With a denser mesh (and a metal one layer thicker) or a wider sheet, the binding per atom of 12 clusters of four against free atoms moved by at most 0.09 eV (2%). Heaped less flat moved by at most 0.11 eV (10% of its mean size), but for one case whose new search missed the lowest heap, by 2.0 eV.", "energies_eV": {"heaped less flat, for the whole cluster (positive if flat is lower)": {"r²SCAN+rVV10": -1.62, "PBEsol": -1.84, "rev-vdW-DF2": -1.66, "HSE06+D3(BJ)": -1.53}, "binding per atom, against lone adatoms": {"r²SCAN+rVV10": 2.15, "PBEsol": 2.36, "rev-vdW-DF2": 2.24, "HSE06+D3(BJ)": 2.08}, "binding of the last atom, against a lone adatom": {"r²SCAN+rVV10": 3.55, "PBEsol": 3.84, "rev-vdW-DF2": 3.57}, "binding per atom, against free atoms": {"r²SCAN+rVV10": 2.41, "PBEsol": 2.7, "rev-vdW-DF2": 2.57, "HSE06+D3(BJ)": 2.58}, "binding against two clusters, of 2 and 2 atoms": {"r²SCAN+rVV10": 3.28, "PBEsol": 3.36, "rev-vdW-DF2": 2.89, "HSE06+D3(BJ)": 3.23}}, "agreement_on_the_sign": {"heaped less flat, for the whole cluster (positive if flat is lower)": "all 4 methods agree", "binding per atom, against lone adatoms": "all 3 methods agree"}, "structures_in_r²SCAN+rVV10": {"surface_cell_ang": [[13.22, 0.0], [6.61, 11.44]], "flat": {"shape": "planar", "raised_atoms": 0, "distances_between_neighbours_ang": [2.77, 2.77, 2.78, 2.78], "each_atom's_nearest_in_the_slab_ang": ["Se 3.67", "Se 3.62", "Se 4.09", "Se 4.15"], "heights_over_the_clean_slab's_highest_atom_but_H_ang": [3.2, 3.24, 3.85, 3.89], "largest_move_of_a_slab_atom_but_H_ang": 0.01, "bader_charge_e": 0.12, "atoms'_Hirshfeld_moments_muB": [0.6, 0.6, -0.6, -0.6], "moment_of_the_cell_muB": 0.0, "highest_filled_and_lowest_empty_level_on_the_mesh_from_the_vacuum_eV": [-5.14, -4.05], "binding_within_the_cluster_lifted_off_and_frozen_eV": 7.31, "binding_of_that_frozen_cluster_to_the_slab_eV": 0.73, "distance_to_its_periodic_image_ang": 9.4, "atoms_from_its_middle_ang": ["Sb -1.65 0.93 -0.34", "Sb 1.65 -0.94 -0.31", "Sb 0.94 1.68 0.30", "Sb -0.95 -1.66 0.35"], "nearest_slab_atoms_ang": ["Se 0.25 -0.17 -3.55", "Se -3.06 -0.17 -3.55", "Se -1.40 2.70 -3.55", "Se 3.56 -0.17 -3.55", "Se 1.90 -3.03 -3.55", "Se 1.90 2.70 -3.54"]}, "heaped": {"shape": "three-dimensional", "raised_atoms": 1, "distances_between_neighbours_ang": [2.82, 2.82, 2.82, 2.83, 2.83, 2.83], "each_atom's_nearest_in_the_slab_ang": ["Se 3.87", "Se 3.84", "Se 3.85", "Se 5.80"], "heights_over_the_clean_slab's_highest_atom_but_H_ang": [3.49, 3.45, 3.47, 5.78], "largest_move_of_a_slab_atom_but_H_ang": 0.02, "bader_charge_e": 0.09, "atoms'_Hirshfeld_moments_muB": [0.0, 0.0, 0.0, 0.0], "moment_of_the_cell_muB": 0.0, "highest_filled_and_lowest_empty_level_on_the_mesh_from_the_vacuum_eV": [-5.58, -3.76], "binding_within_the_cluster_lifted_off_and_frozen_eV": 9.06, "binding_of_that_frozen_cluster_to_the_slab_eV": 0.6, "distance_to_its_periodic_image_ang": 10.4, "atoms_from_its_middle_ang": ["Sb 1.45 0.76 -0.56", "Sb -1.37 0.86 -0.60", "Sb -0.05 -1.63 -0.58", "Sb -0.02 0.00 1.74"], "nearest_slab_atoms_ang": ["Se 0.01 0.00 -4.07", "Se -1.63 2.86 -4.05", "Se -1.64 -2.86 -4.05", "Se 3.32 0.00 -4.05", "Se -3.29 0.00 -4.05", "Se 1.67 -2.86 -4.05", "Se 1.66 2.86 -4.05"]}}, "states_in_HSE06+D3(BJ)": {"flat": {"moment_of_the_cell_muB": 0.0, "highest_filled_and_lowest_empty_level_on_the_mesh_from_the_vacuum_eV": [-5.3, -3.88]}, "heaped": {"moment_of_the_cell_muB": 0.0, "highest_filled_and_lowest_empty_level_on_the_mesh_from_the_vacuum_eV": [-5.77, -3.57]}, "clean slab": {"band_edges_from_the_vacuum_on_a_3x3_mesh_through_Gamma_eV": [-5.72, -3.81]}, "D3's_part_of_heaped_less_flat_which_can_jump_with_coordination_eV": 0.28}, "lone_adatom": {"binding_against_the_free_atom_eV": {"r²SCAN+rVV10": 0.27, "PBEsol": 0.33, "rev-vdW-DF2": 0.33, "HSE06+D3(BJ)": 0.49}, "in_r²SCAN+rVV10": {"each_atom's_nearest_in_the_slab_ang": ["Se 3.69"], "heights_over_the_clean_slab's_highest_atom_but_H_ang": [3.16], "largest_move_of_a_slab_atom_but_H_ang": 0.0, "bader_charge_e": 0.06, "atoms'_Hirshfeld_moments_muB": [2.7], "moment_of_the_cell_muB": 3.0, "highest_filled_and_lowest_empty_level_on_the_mesh_from_the_vacuum_eV": [-5.46, -3.86]}}, "free_atom's_unpaired_electrons": {"r²SCAN+rVV10": 3.0, "PBEsol": 3.0, "rev-vdW-DF2": 3.0, "HSE06+D3(BJ)": 3.0}, "clean_slab_in_r²SCAN+rVV10": {"band_edges_from_the_vacuum_on_a_3x3_mesh_through_Gamma_eV": [-5.58, -4.01]}, "other_runs": "Those of the lone adatom, the clean slab and the other references are in this pair's record of two atoms, and each smaller cluster's in its own.", "run_times": ["relaxations with a learned potential, and not DFT, 5 runs (52 atoms): 1 to 17 s each on one shared H100.", "search for a cluster's structures on the learned potential PET-MAD-S v1.6.0 (52 atoms): 151 s on 8 vCPUs (Intel Xeon).", "search for a cluster's structures on the learned potential PET-OMat-S v1.0.0 (52 atoms): 134 s on 8 vCPUs (Intel Xeon).", "r²SCAN+rVV10 points of a first look at a cluster, in the DFT code, 5 runs (52 atoms): 11 to 18 s each on one H100.", "r²SCAN+rVV10 points of a first look at a cluster (first steps chosen on PET-MAD-S v1.6.0, corrected to them), in the DFT code, 4 runs (52 atoms): 17 to 19 s each on one H100.", "r²SCAN+rVV10 points of a first look at a cluster (first steps chosen on PET-OMat-S v1.0.0, corrected to them), in the DFT code, 5 runs (52 atoms): 17 to 34 s each on one H100.", "r²SCAN+rVV10 points that relax a cluster (first steps chosen on PET-OMat-S v1.0.0, corrected to them), in the DFT code (52 atoms): 19 s on one H100.", "r²SCAN+rVV10 points that relax a cluster, in the DFT code, 2 runs (52 atoms): 15 to 17 s each on one H100.", "r²SCAN+rVV10 points that relax a cluster (first steps chosen on PET-MAD-S v1.6.0, corrected to them), in the DFT code (52 atoms): 30 s on one H100.", "r²SCAN+rVV10 points that relax a cluster, with the search for lower states (first steps chosen on PET-MAD-S v1.6.0, corrected to them), in the DFT code, 2 runs (52 atoms): 34 to 72 s each on one H100.", "r²SCAN+rVV10 points that relax a cluster, with the search for lower states, in the DFT code, 2 runs (52 atoms): 23 to 52 s each on one H100.", "PBEsol points that relax a cluster, with the search for lower states (first steps chosen on PET-MAD-S v1.6.0, corrected to them), in the DFT code, 2 runs (52 atoms): 20 to 30 s each on one H100.", "rev-vdW-DF2 points that relax a cluster, with the search for lower states (first steps chosen on PET-MAD-S v1.6.0, corrected to them), in the DFT code, 2 runs (52 atoms): 30 to 36 s each on one H100.", "HSE06+D3(BJ) single point of a cluster on its slab, with the search for lower states, in the DFT code, 2 runs (52 atoms): 44 to 65 s each on one H100.", "r²SCAN+rVV10 single points of a cluster lifted off its slab, with the search for lower states, in the DFT code, 2 runs (4 atoms): 9 to 10 s each on one H100."]}